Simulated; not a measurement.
{"series": "Wet etching by H₂O₂ with HF, as an oxidant, with 3 further water molecules: Si–H, with OH or F on the centre", "what_changes": "the number of F groups on the centre", "about": "These values are gathered from the members' own records, and the series may have further members that aren't given here. A pair of members is compared in the methods that have both. The methods disagree on it if two put it in opposite orders, each by more than any stated margin, and it's otherwise too close to tell if one is within that margin. Signs are counted likewise. A percentage is null where the mean size is within the margin. Agreement between methods doesn't show that they're right.", "quantities": [{"quantity": "the free-energy barrier at 25 °C, in kJ/mol, as the largest rise from the separate reactants, their complex or an intermediate", "methods_and_checks": ["Each cluster is a free molecule, whose name gives the bond that breaks after a dash, or as atoms 1 and 2 of its SMILES, and one step's rate isn't a film's etch rate. The functionals' values are def2-TZVPD single points by PySCF 2.15.1, in SMD water unless another continuum is named, on B3LYP-D4's structures, which a learned potential proposed, and with B3LYP-D4's vibrations. Any CCSD(T) is Psi4 1.11's DLPNO, with MP2's correction to the basis limit and ωB97M-V's solvation. The separate reactants are the cluster alone, and the etchant with its waters, each at 1 mol/L but for water, which is pure. Every method's barrier is along the path whose top is the lowest found by ωB97M-V, though it may start from a minimum beside that path, and every method's highest free energy is on that same path, which needn't be the lowest by the other methods. These calculations missed their check against measurements. ωB97M-V's barriers are 13 kJ/mol (17%) off on average for molecules in water, and order 49 of 53 clearly different pairs rightly, but its differences are about as far off as the measured ones are large. Against films' etch rates it's 27 kJ/mol (30%) off for Si, Ge and their compounds, and 44 (54%) too low for metals' oxides. It orders only 24 of 35 clear pairs of films rightly, and wrongly makes nitride faster than silica in dilute HF, and Ge slower than Si in H₂O₂.", "In our oxidations by peroxides, ωB97M-V is on average 14 kJ/mol (about 12% of the barrier) above CCSD(T) at 100 highest saddles whose O–O is over 1.7 Å, by up to 49, but on average level with it at 292 shorter ones. So a barrier with a long O–O is probably too high, and its choice between two mechanisms with unlike O–O lengths is unreliable.", "The products' complex is the lowest oxidised form that was found, which may lie further steps beyond the last saddle.", "The etchant's parts start together, and the cost of bringing them together from a dilute bath is left out."], "members": [{"member": "Si(OH)₃–H", "note": "Oxidation in several steps. Its zero leaves out the coming together of HF and H₂O₂ from a dilute bath, whose free energy is +10 kJ/mol by ωB97M-V at 1 mol/L, from three waters round each. Its record lists a doubt.", "ωB97M-V": 119.6, "PBE0-D3(BJ)": 96.2, "r²SCAN-D4": 63.6, "LC-ωPBE-D3(BJ)": 133.8, "CCSD(T)": 117.6, "ωB97M-V in C-PCM": 118.8}, {"member": "SiF₃–H", "note": "Oxidation in several steps. Its zero leaves out the coming together of HF and H₂O₂ from a dilute bath, whose free energy is +10 kJ/mol by ωB97M-V at 1 mol/L, from three waters round each.", "ωB97M-V": 80.2, "PBE0-D3(BJ)": 62.8, "r²SCAN-D4": 33.2, "LC-ωPBE-D3(BJ)": 96.5, "CCSD(T)": 81.5, "ωB97M-V in C-PCM": 85.3}], "agreement": {"margin": 4.0, "all methods": {"on_each_member's_sign": {"agree": 2, "disagree": 0}, "on_each_pair's_order": {"agree": 1, "disagree": 0}}, "PBE0-D3(BJ) against ωB97M-V": {"on_each_member's_sign": {"agree": 2, "disagree": 0}, "on_each_pair's_order": {"agree": 1, "disagree": 0}, "mean_difference": -20.4, "mean_absolute_difference_as_percent_of_the_mean_size": 20.4, "mean_absolute_difference_in_changes_between_members_as_percent_of_their_mean_size": 15.2}, "r²SCAN-D4 against ωB97M-V": {"on_each_member's_sign": {"agree": 2, "disagree": 0}, "on_each_pair's_order": {"agree": 1, "disagree": 0}, "mean_difference": -51.5, "mean_absolute_difference_as_percent_of_the_mean_size": 51.6, "mean_absolute_difference_in_changes_between_members_as_percent_of_their_mean_size": 22.8}, "LC-ωPBE-D3(BJ) against ωB97M-V": {"on_each_member's_sign": {"agree": 2, "disagree": 0}, "on_each_pair's_order": {"agree": 1, "disagree": 0}, "mean_difference": 15.3, "mean_absolute_difference_as_percent_of_the_mean_size": 15.3, "mean_absolute_difference_in_changes_between_members_as_percent_of_their_mean_size": 5.3}, "CCSD(T) against ωB97M-V": {"on_each_member's_sign": {"agree": 2, "disagree": 0}, "on_each_pair's_order": {"agree": 1, "disagree": 0}, "mean_difference": -0.35, "mean_absolute_difference_as_percent_of_the_mean_size": 1.7, "mean_absolute_difference_in_changes_between_members_as_percent_of_their_mean_size": 8.4}, "ωB97M-V in C-PCM against ωB97M-V": {"on_each_member's_sign": {"agree": 2, "disagree": 0}, "on_each_pair's_order": {"agree": 1, "disagree": 0}, "mean_difference": 2.15, "mean_absolute_difference_as_percent_of_the_mean_size": 3.0, "mean_absolute_difference_in_changes_between_members_as_percent_of_their_mean_size": 15.0}}}, {"quantity": "the path's highest free energy above the separate reactants at 25 °C, in kJ/mol", "methods_and_checks": ["Each cluster is a free molecule, whose name gives the bond that breaks after a dash, or as atoms 1 and 2 of its SMILES, and one step's rate isn't a film's etch rate. The functionals' values are def2-TZVPD single points by PySCF 2.15.1, in SMD water unless another continuum is named, on B3LYP-D4's structures, which a learned potential proposed, and with B3LYP-D4's vibrations. Any CCSD(T) is Psi4 1.11's DLPNO, with MP2's correction to the basis limit and ωB97M-V's solvation. The separate reactants are the cluster alone, and the etchant with its waters, each at 1 mol/L but for water, which is pure. Every method's barrier is along the path whose top is the lowest found by ωB97M-V, though it may start from a minimum beside that path, and every method's highest free energy is on that same path, which needn't be the lowest by the other methods. These calculations missed their check against measurements. ωB97M-V's barriers are 13 kJ/mol (17%) off on average for molecules in water, and order 49 of 53 clearly different pairs rightly, but its differences are about as far off as the measured ones are large. Against films' etch rates it's 27 kJ/mol (30%) off for Si, Ge and their compounds, and 44 (54%) too low for metals' oxides. It orders only 24 of 35 clear pairs of films rightly, and wrongly makes nitride faster than silica in dilute HF, and Ge slower than Si in H₂O₂.", "In our oxidations by peroxides, ωB97M-V is on average 14 kJ/mol (about 12% of the barrier) above CCSD(T) at 100 highest saddles whose O–O is over 1.7 Å, by up to 49, but on average level with it at 292 shorter ones. So a barrier with a long O–O is probably too high, and its choice between two mechanisms with unlike O–O lengths is unreliable.", "The products' complex is the lowest oxidised form that was found, which may lie further steps beyond the last saddle.", "The etchant's parts start together, and the cost of bringing them together from a dilute bath is left out."], "members": [{"member": "Si(OH)₃–H", "ωB97M-V": 119.6, "PBE0-D3(BJ)": 96.2, "r²SCAN-D4": 63.6, "LC-ωPBE-D3(BJ)": 133.8, "CCSD(T)": 117.6, "ωB97M-V in C-PCM": 118.8}, {"member": "SiF₃–H", "ωB97M-V": 80.2, "PBE0-D3(BJ)": 62.8, "r²SCAN-D4": 31.8, "LC-ωPBE-D3(BJ)": 96.5, "CCSD(T)": 81.5, "ωB97M-V in C-PCM": 85.3}], "agreement": {"margin": 4.0, "all methods": {"on_each_member's_sign": {"agree": 2, "disagree": 0}, "on_each_pair's_order": {"agree": 1, "disagree": 0}}, "PBE0-D3(BJ) against ωB97M-V": {"on_each_member's_sign": {"agree": 2, "disagree": 0}, "on_each_pair's_order": {"agree": 1, "disagree": 0}, "mean_difference": -20.4, "mean_absolute_difference_as_percent_of_the_mean_size": 20.4, "mean_absolute_difference_in_changes_between_members_as_percent_of_their_mean_size": 15.2}, "r²SCAN-D4 against ωB97M-V": {"on_each_member's_sign": {"agree": 2, "disagree": 0}, "on_each_pair's_order": {"agree": 1, "disagree": 0}, "mean_difference": -52.2, "mean_absolute_difference_as_percent_of_the_mean_size": 52.3, "mean_absolute_difference_in_changes_between_members_as_percent_of_their_mean_size": 19.3}, "LC-ωPBE-D3(BJ) against ωB97M-V": {"on_each_member's_sign": {"agree": 2, "disagree": 0}, "on_each_pair's_order": {"agree": 1, "disagree": 0}, "mean_difference": 15.3, "mean_absolute_difference_as_percent_of_the_mean_size": 15.3, "mean_absolute_difference_in_changes_between_members_as_percent_of_their_mean_size": 5.3}, "CCSD(T) against ωB97M-V": {"on_each_member's_sign": {"agree": 2, "disagree": 0}, "on_each_pair's_order": {"agree": 1, "disagree": 0}, "mean_difference": -0.35, "mean_absolute_difference_as_percent_of_the_mean_size": 1.7, "mean_absolute_difference_in_changes_between_members_as_percent_of_their_mean_size": 8.4}, "ωB97M-V in C-PCM against ωB97M-V": {"on_each_member's_sign": {"agree": 2, "disagree": 0}, "on_each_pair's_order": {"agree": 1, "disagree": 0}, "mean_difference": 2.15, "mean_absolute_difference_as_percent_of_the_mean_size": 3.0, "mean_absolute_difference_in_changes_between_members_as_percent_of_their_mean_size": 15.0}}}]}